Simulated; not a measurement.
{"series": "Thermal ALD on Pt(111) with B2H6", "what_changes": "the metal's precursor", "about": "These values are gathered from the members' own records, and the series may have further members that aren't given here. A pair of members is compared in the methods that have both. The methods disagree on it if two put it in opposite orders, each by more than any stated margin, and it's otherwise too close to tell if one is within that margin. Signs are counted likewise. A percentage is null where the mean size is within the margin. Agreement between methods doesn't show that they're right.", "quantities": [{"quantity": "the width of the film's window of self-limited growth up to 400 °C, in K (25 for each temperature in it)", "methods_and_checks": ["Our own mean-field simulations of thermal ALD on one face of the film, every 25 °C from 50 to 650 °C, with rate constants from plane-wave DFT: rev-vdW-DF2's structures and vibrations, and each functional's single points. Doses are 10 Pa of the precursor for 2 s and 100 Pa of each co-reactant for 10 s. optB88-vdW is close kin to rev-vdW-DF2, and RPBE has no dispersion, which can give a molecule a false barrier to landing. The model has only the film's own surface and buries free carbon only where a quantity says so, so it can miss the decomposition that ends a real window. It assumes that by-products never return, so that an uphill cycle can run, that a dose of Si or B limits itself, and that just one layer of a compound film can react in a cycle, and mixes freely. It also assumes that H and a co-reactant's own species don't crowd the precursor's, though in DFT's layers they do. Many windows rest on that, so a note gives rev-vdW-DF2's value with shared crowding where it differs. Each cycle has its own list of steps, whose choice can change a carbon-bearing precursor's growth hundreds of times, and decide whether there is any. A full layer can jam, since a step's products need their whole size in it, which can give a false lack of growth. Growth can be very sensitive to those sizes: making one residue 7% smaller cut one cycle's a hundredfold, and giving fragments that differ only in H their own sizes, in place of one, moved some onsets by over 200 K, in several functionals alike. Growth counts as the film's where it's near its composition, the precursor doesn't go on depositing with its residues, and no one foreign solid stays favoured, with over one atom a nm² of its foreign elements on the face, through all the doses (in unlimited growth, the precursor's) of the last cycle, or of most of the last ones where they swing. One usually is after some dose, so a real film may be impure. Growth doesn't count as self-limited where a longer dose of the precursor, or of a co-reactant with Al or Zn, was found to raise the deposit steeply, to several layers. All four functionals put every checked deposition from a halide, a carbonyl or RuO4 too far uphill, by about half of its enthalpy's mean size, so a lack of growth, or etching, may be false even where they agree. This model missed our pass mark against published processes (70% of each outcome right, and temperatures within 50 K, better than guessing their median and 75% in order). So did an earlier version, whose cases guided its changes. It ran at its own doses, on flat faces, and is fitted to no case, but wasn't built blind to any. Growth counted, self-limited or not, at any temperature that the paper tried, unless one foreign solid stayed favoured. The figures are rev-vdW-DF2's. Its new cases are too few for a pass. Of 6 processes that grew the metal, it grew it in 3, but all of those are just old cases with one more dose. In 6 that grew an oxide or a nitride, it grew no metal, but nothing else either. For 7 precursors, its temperatures of decomposition were a mean 219 K from the published ones (42% of the absolute temperature; +162 K with its sign), or 120 K (23%; +40 K) if their carbon can become graphite, against 85 K for guessing their median. Many of the published ones are only upper bounds, and one is disputed. On the old cases, which are no test of the changes, it grew the metal in 19 of the 24 that did (RPBE in 4, and rev-vdW-DF2 in 2 if every adsorbate crowds every other), and wrongly in 3 of the 11 that didn't. It was off by 78 K (16%; +58 K) in 18 lowest reported temperatures of growth, against 47 K for guessing, and by 267 K (50%; +255 K) in 8 of decomposition, or 126 K (24%; +37 K) with graphite, against 86 K. Temperatures outside 50 to 650 °C count as those ends, and without graphite 9 of the 15 precursors didn't decompose below 650 °C. Most of the processes that grew the metal burn the ligands of Ru, Rh or Ir, and none confirms the model's growth from a chloride, or of a silicide or an aluminide. The model also missed our pass mark on published processes for Co, Cu, Ni, Pt, W and four nitrides, with no silicide or aluminide among them. They were listed beforehand, but the model was then changed after runs on closely related cycles, and a few weren't calculated. In rev-vdW-DF2 it grew the metal in 13 of 15 that did (7 if every adsorbate crowds every other, and 4 in RPBE), though two of those were only a Cu precursor's own decomposition. The count stayed at 13 until more of nitrogen's steps were added, which made it 14, but that came after these results had been seen, so the gain is no test. It grew the metal in just 2 of 12 more that had been set aside as poorer tests. It grew a conducting nitride in 2 of 10 that did, and only from 450 °C. Of 28 that gave an oxide, another nitride or nothing, it wrongly grew the conductor in 11 (4 with that crowding), and nothing in 14. With O₂ or O₃ as the only co-reactant, all 12 processes of Co, Cu, Ni and W really gave oxides, but it gave the metal in 7. It was off by a mean 122 K (23% of the absolute temperature; +89 K with its sign) in 11 lowest reported temperatures of growth, most of all on the nitrides, against 79 K for guessing their median. In 11 temperatures of decomposition, many only bounds and none on Cu or Ni, it was off by 264 K (51%; +264 K), or 135 K (26%; +84 K) with graphite, against 66 K. Those figures count as 650 °C the 2 that didn't grow below that, and the 7 that didn't decompose (1 with graphite)."], "members": [{"member": "Pt(acac)2", "note": "The precursor's carbon has no sink in the model's main runs, so any that stays shuts the face, and limits the growth by assumption. A lack of deposition by the precursor alone, or a window's upper end, is therefore no sign that it's stable. In the other limit, if its carbon can also become graphite with no barrier, which may be too easy, the precursor alone first goes on depositing at 175 °C in rev-vdW-DF2. Only bare C atoms and chains become graphite, so any other fragments can jam the face, and delay that by over 100 K. Near or below the simulated amounts of B*, DFT's layers rebuild the face or react, so their saturation is unsure, and a real face may go on reacting.", "rev-vdW-DF2": 0.0, "r²SCAN+rVV10": 0.0, "optB88-vdW": 0.0, "RPBE": 0.0}, {"member": "PtF6", "note": "With shared crowding, 0 K. At 325 °C rev-vdW-DF2 favours solid B after B2H6, by 2.48 eV an atom. The model keeps such atoms on top, for another dose to remove, so a real film may be less pure, or that solid. Its outcome depends on steps whose tops weren't found. PtF4 or PtF5 leaves as fast as its vapour pressure in the model allows at 50 to 100 °C in rev-vdW-DF2; 175 to 250 °C in r²SCAN+rVV10; 125 to 175 °C in optB88-vdW. That rate is an upper bound, and the pressure can be several powers of ten off, so any etching, onset or end of growth there is unsure. Up to 400 °C the film is etched as PtF4 in only some functionals (150 and 200 to 400 °C in RPBE), so that may be their error. At 150 °C that gas's vapour pressure is about 1e-1 Pa in rev-vdW-DF2, 1e-7 Pa in r²SCAN+rVV10, 1e-4 Pa in optB88-vdW and 1e12 Pa in RPBE. Whether the film grows up to 400 °C in rev-vdW-DF2 is reversed if a metal atom can join or leave the film with one halogen, as at a kink. Near or below the simulated amounts of B*, DFT's layers rebuild the face or react, so their saturation is unsure, and a real face may go on reacting.", "rev-vdW-DF2": 200.0, "r²SCAN+rVV10": 200.0, "optB88-vdW": 250.0, "RPBE": 0.0}], "agreement": {"margin": 25.0, "all methods but RPBE": {"on_each_member's_sign": {"agree": 1, "disagree": 0, "too_close_to_tell": 1}, "on_each_pair's_order": {"agree": 1, "disagree": 0}}, "all methods": {"on_each_member's_sign": {"agree": 0, "disagree": 0, "too_close_to_tell": 2}, "on_each_pair's_order": {"agree": 0, "disagree": 0, "too_close_to_tell": 1}}, "r²SCAN+rVV10 against rev-vdW-DF2": {"on_each_member's_sign": {"agree": 1, "disagree": 0, "too_close_to_tell": 1}, "on_each_pair's_order": {"agree": 1, "disagree": 0}, "mean_difference": 0.0, "mean_absolute_difference_as_percent_of_the_mean_size": 0.0, "mean_absolute_difference_in_changes_between_members_as_percent_of_their_mean_size": 0.0}, "optB88-vdW against rev-vdW-DF2": {"on_each_member's_sign": {"agree": 1, "disagree": 0, "too_close_to_tell": 1}, "on_each_pair's_order": {"agree": 1, "disagree": 0}, "mean_difference": 25.0, "mean_absolute_difference_as_percent_of_the_mean_size": 25.0, "mean_absolute_difference_in_changes_between_members_as_percent_of_their_mean_size": 25.0}, "RPBE against rev-vdW-DF2": {"on_each_member's_sign": {"agree": 0, "disagree": 0, "too_close_to_tell": 2}, "on_each_pair's_order": {"agree": 0, "disagree": 0, "too_close_to_tell": 1}, "mean_difference": -100.0, "mean_absolute_difference_as_percent_of_the_mean_size": 100.0, "mean_absolute_difference_in_changes_between_members_as_percent_of_their_mean_size": 100.0}}}]}